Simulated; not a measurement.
{"material": "P4/mmm TiAlN₂(110) [rock salt (100)] on Pnma Sr₂Si(001)", "family": "metals on semiconductors and insulators", "design": {"substrate": "Sr2Si", "film": "TiAlN2", "fit": 1}, "method": "One abrupt interface between two stoichiometric slabs in vacuum, at 0 K, with the film strained to the substrate. Indices are on the axes of each space group's standard setting. Each crystal was relaxed beforehand in r²SCAN+rVV10 in VASP. The learned potential PET-MAD ranked its faces and endings, and with D3 chose the arrangement, and but for magnetic metals and some other magnets set the film's thinning and inner displacements and each slab's far face, which DFT holds as they are. r²SCAN+rVV10 in our DFT code (PAW, 480 eV, dipole correction) relaxed up to 6 Å on each side of the interface, and the same atoms of each slab alone, for up to three pairs of endings. The values are those of the pair with the highest work of separation less the cost of its two cuts, which is the potential's less what the bare slabs gain in DFT. Band edges are those of the unstrained bulk crystals in HSE06, plus any spin–orbit shift from r²SCAN in VASP, lined up by the atoms' potentials in each slab's middle, and followed to the interface along any field there.", "check_against_measurements": {"summary": "The barriers were compared with published measurements on 249 pairs, whatever face was measured and with a pair's two barriers related by its measured gap, and were 0.45 eV off for electrons and 0.53 for holes (root mean square), with the largest misses on wide gaps. Their differences between two substrates under one metal beat predicting none, though for electrons only narrowly without the gaps of over 5 eV, but those between two metals on one substrate didn't: they were 0.44 eV off against 0.38, though 70% of those measured at 0.2 eV or more had the right sign. The works were compared with those of 62 pairs, mostly from liquid drops on ceramics or glass and then raised by 28% (the median by which the solid metals' calculated surface energies exceed their liquids' measured surface tensions), and were 0.76 J/m² too high on average, most of all on nitrides, SiC and diamond, and their differences were worse than predicting none (1.04 against 0.54 J/m²). The dipole is unchecked. Where two metals' barriers were calculated to differ by 0.65 eV or more, the measured difference was typically a third of that, so a ranking of metals is the calculation's, and may not hold in real contacts. The 25 electron barriers that were calculated at 0.6 eV or less, with 1.5 eV or more for holes, were 0.5 eV too low on average. About a fifth of the library was added after this comparison: most of its magnets, ordered alloys and semimetals, every crystal of over 24 atoms, and those with Pr, Nd or a noble gas. Eleven electron barriers with those metals, seven of them Cr's, were then 0.77 eV off, or 0.43 without Cr on BN, which was 2.2 eV too low. Three more were stopped unfinished.", "properties": {"electron barrier": {"bar": "missed, with an error in a change of substrate of 0.63 eV, against a bar of 0.40 and 1.31 for predicting no change", "least_change_taken_as_resolved": "0.65 eV"}, "hole barrier": {"bar": "missed, with an error in a change of substrate of 0.80 eV, against a bar of 0.40 and 1.71 for predicting no change", "least_change_taken_as_resolved": "0.8 eV"}}, "failed": {"a barrier's change between two metals on one substrate": "an error of 0.44 eV, against a bar of 0.40 and 0.38 for predicting no change", "work of separation": "an error in a change of 1.04 J/m², against a bar of 0.45 and 0.54 for predicting no change"}}, "known_limit": "Against measurements of liquid metals on crystals with a gap, this method's works of separation did worse than predicting no change. They are those of ideal, clean faces, and can be many times the measured ones, above all on diamond, SiC and nitrides.", "warnings": ["TiAlN₂ is a small ordered cell, which stands for a crystal whose mixed atoms are usually disordered.", "Nothing tests how far the two crystals would react in time, or whether this interface could be grown. Other faces, endings or oxygen contents can give very different values."], "caution": "Some of these results are doubtful; see the notes after them.", "substrate": {"formula": "Sr2Si", "space_group": "Pnma", "lattice_lengths_A": [8.091, 5.12, 9.56], "face": "(001)", "cells_in_the_ending": 1, "outer_planes_before_relaxing": "Sr, SrSi at 0.8 Å, SrSi at 2.5 Å", "on_the_relaxed_bare_face": "each element's outermost atom lies at a depth of 0.0 Å for Sr and 0.8 Å for Si", "hse06_gap_eV": 0.79, "r2scan_rvv10_gap_without_spin_orbit_coupling_eV": 0.59, "spin_orbit_coupling_included": true, "bare_ionisation_energy_eV": 2.72, "bare_electron_affinity_eV": 1.93}, "film": {"formula": "TiAlN2", "space_group": "P4/mmm", "lattice_lengths_A": [2.923, 2.923, 4.207], "face": "(110)", "cells_in_the_ending": 1, "outer_planes_before_relaxing": "TiAlN₂, TiAlN₂ at 2.1 Å", "on_the_relaxed_bare_face": "each element's outermost atom lies at a depth of 0.0 Å for N, 0.2 Å for Ti and 0.2 Å for Al", "note": "The lattice lengths are the unstrained crystal's, and the bare levels the strained film's.", "bare_work_function_eV": 2.58}, "fit": "7 cells of TiAlN₂(110) on 3 of Sr₂Si(001), with [1-1-2] along [1-10], in 124.3 Å² and 258 atoms; the film is strained by +2.9% and −0.7% in the plane and −0.4% along its normal", "values": {"electron_barrier_eV": 0.14, "hole_barrier_eV": 0.65, "work_of_separation_J_per_m2": 0.89, "shortest_distance_across_A": 2.37, "interface_dipole_eV": 0.51}, "standard_errors": {}, "definitions": {"electron_barrier_eV": "The substrate's conduction edge less the Fermi level.", "hole_barrier_eV": "The Fermi level less the substrate's valence edge.", "work_of_separation_J_per_m2": "The energy to part the interface into two relaxed slabs, with the film still strained.", "shortest_distance_across_A": "The shortest distance between an atom of the substrate and one of the film.", "interface_dipole_eV": "How far joining raises the film's levels against the substrate's, from where a common vacuum level puts them."}, "search": ["the learned potential PET-MAD, with D3's dispersion, relaxed 32 placings, and has a work of separation of 0.91 J/m² for this one", "Sr₂Si ends, before relaxing and in one cell of its face, in Sr, SrSi at 0.8 Å, SrSi at 2.5 Å", "TiAlN₂ ends, before relaxing and in one cell of its face, in TiAlN₂, TiAlN₂ at 2.1 Å", "TiAlN₂'s indices are on its ordered cell's axes, and its (110) is the (100) face of its parent rock salt"], "other_endings": [], "bonding": "shortest distance across 2.37 Å (Al–Si, the film's atom first); contacts within 1.17 times their covalent radii and 0.7 Å of both atoms' shortest: Al–Si 1.6 per nm² at 2.37–2.53 Å, N–Sr 4.0 per nm² at 2.59–2.91 Å, Ti–Sr 4.0 per nm² at 2.99–3.45 Å, Al–Sr 1.6 per nm² at 3.22–3.23 Å", "structure": {"cell_A": [[5.12, 8.091, 0.0], [-10.241, 8.091, 0.0], [0.0, 0.0, 50.4]], "symbols": "Sr Si Sr Sr Si Sr Sr Si Sr Sr Si Sr Sr Si Sr Sr Si Sr Sr Si Sr Sr Si Sr Sr Si Sr Sr Si Sr Sr Si Sr Sr Si Sr Sr Si Sr Sr Si Sr Sr Si Sr Sr Si Sr Sr Si Sr Sr Si Sr Sr Si Sr Sr Si Sr Sr Si Sr Sr Si Sr Sr Si Sr Sr Si Sr Sr Si Sr Sr Si Sr Sr Si Sr Sr Si Sr Sr Si Sr Sr Si Sr Al Ti N N Al Ti N N Al Ti N N Al Ti N N Al Ti N N Al Ti N N Al Ti N N Al Ti N N Al Ti N N Al Ti N N Al Ti N N Al Ti N N Al Ti N N Al Ti N N Al Ti N N Al Ti N N Al Ti N N Al Ti N N Al Ti N N Al Ti N N Al Ti N N Al Ti N N Al Ti N N Al Ti N N Al Ti N N Al Ti N N Al Ti N N Al Ti N N Al Ti N N Al Ti N N Al Ti N N Al Ti N N Al Ti N N Al Ti N N Al Ti N N Al Ti N N Al Ti N N Al Ti N N Al Ti N N Al Ti N N Al Ti N N Al Ti N N", "substrate_atoms": 90, "positions_from_the_learned_potential_A": [[-1.28, 11.82, 7.68], [-3.84, 10.17, 8.46], [-3.85, 15.15, 8.31], [-1.28, 9.25, 10.05], [-6.41, 6.07, 10.1], [-3.84, 12.1, 10.89], [-8.96, 8.0, 12.35], [-1.28, 10.14, 13.05], [-6.4, 5.27, 13.29], [-3.84, 10.91, 14.78], [-3.84, 14.13, 15.02], [-1.28, 8.25, 15.71], [-1.28, 12.29, 17.14], [-3.84, 10.09, 17.83], [-3.84, 14.95, 18.07], [-1.28, 9.32, 19.56], [-6.4, 6.1, 19.8], [-3.84, 11.98, 20.49], [-8.96, 7.94, 21.92], [-1.28, 10.14, 22.61], [-6.4, 5.27, 22.85], [-3.84, 10.91, 24.34], [-3.84, 14.13, 24.58], [-1.25, 8.24, 25.26], [-1.28, 12.24, 26.67], [-3.85, 10.09, 27.45], [-3.88, 15.03, 27.57], [-1.32, 9.35, 29.36], [-6.4, 6.02, 29.19], [-3.91, 12.34, 29.74], [-6.4, 11.82, 7.68], [1.28, 2.08, 8.46], [1.27, 7.06, 8.31], [-6.4, 9.25, 10.05], [3.83, 6.07, 10.1], [1.28, 4.01, 10.89], [1.28, 8.0, 12.35], [-6.4, 10.14, 13.05], [-6.4, 13.37, 13.29], [1.28, 2.82, 14.78], [1.28, 6.04, 15.02], [-6.4, 8.25, 15.71], [-6.4, 12.29, 17.14], [-8.96, 10.09, 17.83], [1.28, 6.86, 18.07], [-6.4, 9.32, 19.56], [3.84, 6.1, 19.8], [1.28, 3.89, 20.49], [1.28, 7.94, 21.92], [-6.4, 10.14, 22.61], [-6.4, 13.37, 22.85], [1.28, 2.82, 24.34], [1.28, 6.04, 24.58], [-6.41, 8.22, 25.28], [-6.4, 12.24, 26.64], [-8.96, 10.04, 27.38], [1.31, 6.97, 27.63], [-6.47, 9.21, 29.24], [-6.41, 14.1, 29.2], [1.19, 3.99, 29.69], [-1.28, 3.73, 7.68], [1.28, 10.17, 8.46], [-3.85, 7.06, 8.31], [-1.28, 1.16, 10.05], [-1.29, 6.07, 10.1], [-3.84, 4.01, 10.89], [-3.84, 8.0, 12.35], [-1.28, 2.05, 13.05], [-1.28, 5.27, 13.29], [1.28, 10.91, 14.78], [-3.84, 6.04, 15.02], [3.84, 8.25, 15.71], [-1.28, 4.2, 17.14], [1.28, 10.09, 17.83], [-3.84, 6.86, 18.07], [-1.28, 1.23, 19.56], [-1.28, 6.1, 19.8], [-3.84, 3.89, 20.49], [-3.84, 7.94, 21.92], [-1.28, 2.05, 22.61], [-1.28, 5.27, 22.85], [1.28, 10.91, 24.34], [-3.84, 6.04, 24.58], [3.84, 8.21, 25.29], [-1.26, 4.07, 26.62], [1.26, 10.07, 27.42], [-3.82, 6.98, 27.61], [-1.19, 0.97, 29.41], [-1.24, 5.96, 29.16], [-3.69, 4.13, 29.69], [-8.0, 8.23, 42.5], [-5.08, 7.65, 42.51], [-6.19, 9.38, 42.72], [-6.92, 6.49, 42.52], [-6.91, 6.49, 40.52], [-6.18, 9.38, 40.51], [-5.09, 7.65, 40.56], [-8.01, 8.22, 40.5], [-8.0, 8.23, 38.48], [-5.08, 7.65, 38.5], [-6.18, 9.38, 38.48], [-6.91, 6.49, 38.49], [-6.92, 6.49, 36.48], [-6.19, 9.37, 36.44], [-5.07, 7.66, 36.47], [-8.02, 8.23, 36.46], [-8.0, 8.14, 34.32], [-5.12, 7.62, 34.43], [-6.19, 9.37, 34.4], [-6.91, 6.49, 34.52], [-6.65, 6.57, 31.67], [-6.15, 9.39, 32.5], [-5.03, 7.69, 32.22], [-7.95, 8.22, 32.31], [0.04, 3.61, 42.5], [-7.28, 11.12, 42.51], [1.86, 4.75, 42.72], [1.13, 1.87, 42.52], [1.14, 1.87, 40.52], [1.87, 4.76, 40.51], [-7.28, 11.11, 40.56], [0.04, 3.6, 40.5], [0.04, 3.6, 38.48], [-7.28, 11.12, 38.5], [1.86, 4.76, 38.48], [1.14, 1.87, 38.49], [1.13, 1.86, 36.44], [1.84, 4.74, 36.44], [-7.3, 11.1, 36.46], [0.04, 3.59, 36.46], [0.02, 3.65, 34.33], [-7.31, 11.09, 34.43], [1.81, 4.73, 34.41], [1.14, 1.85, 34.39], [-9.02, 9.94, 32.35], [1.9, 4.81, 32.5], [-7.24, 11.13, 32.21], [0.1, 3.56, 32.29], [3.7, 5.92, 42.5], [-3.62, 13.43, 42.51], [-4.73, 15.16, 42.72], [-5.45, 12.27, 42.52], [-5.45, 12.27, 40.52], [-4.72, 15.16, 40.51], [-3.62, 13.43, 40.56], [3.69, 5.91, 40.5], [3.7, 5.92, 38.48], [-3.62, 13.43, 38.5], [-4.72, 15.16, 38.48], [-5.45, 12.27, 38.49], [-5.43, 12.28, 36.45], [-4.7, 15.17, 36.43], [-3.64, 13.42, 36.44], [3.7, 5.92, 36.46], [3.72, 5.95, 34.47], [-3.59, 13.46, 34.37], [-4.69, 15.17, 34.32], [-5.46, 12.25, 34.47], [-5.53, 12.26, 32.49], [-4.8, 15.08, 32.29], [-3.82, 13.26, 32.2], [3.65, 5.9, 32.55], [-2.15, 7.07, 42.5], [0.77, 6.49, 42.51], [-0.34, 8.22, 42.72], [-1.06, 5.33, 42.52], [-1.06, 5.34, 40.52], [-0.33, 8.23, 40.51], [0.77, 6.49, 40.56], [-2.16, 7.07, 40.5], [-2.15, 7.07, 38.48], [0.77, 6.49, 38.5], [-0.33, 8.22, 38.48], [-1.06, 5.34, 38.49], [-1.07, 5.33, 36.48], [-0.34, 8.23, 36.44], [0.78, 6.5, 36.47], [-2.16, 7.07, 36.46], [-2.13, 7.04, 34.39], [0.7, 6.46, 34.43], [-0.34, 8.23, 34.41], [-1.06, 5.34, 34.51], [-0.96, 5.75, 31.62], [-0.27, 8.27, 32.48], [0.8, 6.54, 32.25], [-2.16, 7.12, 32.42], [1.51, 9.38, 42.5], [-0.69, 0.71, 42.51], [-1.8, 2.44, 42.72], [2.59, 7.65, 42.52], [2.6, 7.65, 40.52], [-1.79, 2.45, 40.51], [-0.7, 0.71, 40.56], [1.5, 9.38, 40.5], [1.51, 9.38, 38.48], [-0.69, 0.71, 38.5], [-1.79, 2.44, 38.48], [2.6, 7.65, 38.49], [2.6, 7.65, 36.45], [-1.77, 2.46, 36.42], [-0.68, 0.71, 36.43], [1.51, 9.39, 36.45], [1.52, 9.38, 34.43], [-0.67, 0.72, 34.36], [-1.75, 2.47, 34.36], [2.6, 7.66, 34.45], [2.58, 7.62, 32.42], [-1.76, 2.5, 32.42], [-0.8, 0.67, 32.15], [1.48, 9.37, 32.44], [-4.35, 10.54, 42.5], [-1.42, 9.96, 42.51], [-2.53, 11.69, 42.72], [-3.26, 8.8, 42.52], [-3.25, 8.8, 40.52], [-2.52, 11.69, 40.51], [-1.43, 9.96, 40.56], [-4.35, 10.54, 40.5], [-4.35, 10.54, 38.48], [-1.42, 9.96, 38.5], [-2.53, 11.69, 38.48], [-3.25, 8.8, 38.49], [-3.26, 8.8, 36.45], [-2.52, 11.7, 36.44], [-1.44, 9.96, 36.46], [-4.35, 10.54, 36.45], [-4.34, 10.55, 34.43], [-1.43, 9.96, 34.43], [-2.53, 11.7, 34.39], [-3.26, 8.81, 34.44], [-3.3, 8.8, 32.44], [-2.47, 11.74, 32.47], [-1.4, 9.98, 32.16], [-4.36, 10.51, 32.41], [-5.81, 4.76, 42.5], [-2.89, 4.18, 42.51], [-3.99, 5.91, 42.72], [0.4, 11.11, 42.52], [0.4, 11.12, 40.52], [-3.98, 5.91, 40.51], [-2.89, 4.18, 40.56], [-5.82, 4.76, 40.5], [-5.81, 4.76, 38.48], [-2.89, 4.18, 38.5], [-3.99, 5.91, 38.48], [0.4, 11.11, 38.49], [0.42, 11.13, 36.45], [-3.98, 5.92, 36.43], [-2.9, 4.17, 36.45], [-5.81, 4.76, 36.46], [-5.83, 4.83, 34.4], [-2.84, 4.21, 34.37], [-3.98, 5.92, 34.39], [0.4, 11.12, 34.46], [0.38, 11.09, 32.5], [-3.97, 5.93, 32.44], [-3.07, 4.08, 32.19], [-5.83, 4.78, 32.43]], "relaxed_positions_A": [[-1.28, 11.82, 7.68], [-3.84, 10.17, 8.46], [-3.85, 15.15, 8.31], [-1.28, 9.25, 10.05], [-6.41, 6.07, 10.1], [-3.84, 12.1, 10.89], [-8.96, 8.0, 12.35], [-1.28, 10.14, 13.05], [-6.4, 5.27, 13.29], [-3.84, 10.91, 14.78], [-3.84, 14.13, 15.02], [-1.28, 8.25, 15.71], [-1.28, 12.29, 17.14], [-3.84, 10.09, 17.83], [-3.84, 14.95, 18.07], [-1.28, 9.32, 19.56], [-6.4, 6.1, 19.8], [-3.84, 11.98, 20.49], [-8.96, 7.94, 21.92], [-1.28, 10.14, 22.61], [-6.4, 5.27, 22.85], [-3.84, 10.91, 24.34], [-3.84, 14.13, 24.58], [-1.25, 8.24, 25.28], [-1.29, 12.23, 26.69], [-3.85, 10.08, 27.42], [-3.89, 15.01, 27.57], [-1.32, 9.33, 29.37], [-6.42, 5.97, 29.22], [-3.93, 12.32, 29.75], [-6.4, 11.82, 7.68], [1.28, 2.08, 8.46], [1.27, 7.06, 8.31], [-6.4, 9.25, 10.05], [3.83, 6.07, 10.1], [1.28, 4.01, 10.89], [1.28, 8.0, 12.35], [-6.4, 10.14, 13.05], [-6.4, 13.37, 13.29], [1.28, 2.82, 14.78], [1.28, 6.04, 15.02], [-6.4, 8.25, 15.71], [-6.4, 12.29, 17.14], [-8.96, 10.09, 17.83], [1.28, 6.86, 18.07], [-6.4, 9.32, 19.56], [3.84, 6.1, 19.8], [1.28, 3.89, 20.49], [1.28, 7.94, 21.92], [-6.4, 10.14, 22.61], [-6.4, 13.37, 22.85], [1.28, 2.82, 24.34], [1.28, 6.04, 24.58], [-6.43, 8.23, 25.24], [-6.43, 12.23, 26.63], [-8.98, 10.02, 27.38], [1.32, 6.97, 27.61], [-6.43, 9.19, 29.21], [-6.44, 14.05, 29.2], [1.16, 3.99, 29.72], [-1.28, 3.73, 7.68], [1.28, 10.17, 8.46], [-3.85, 7.06, 8.31], [-1.28, 1.16, 10.05], [-1.29, 6.07, 10.1], [-3.84, 4.01, 10.89], [-3.84, 8.0, 12.35], [-1.28, 2.05, 13.05], [-1.28, 5.27, 13.29], [1.28, 10.91, 14.78], [-3.84, 6.04, 15.02], [3.84, 8.25, 15.71], [-1.28, 4.2, 17.14], [1.28, 10.09, 17.83], [-3.84, 6.86, 18.07], [-1.28, 1.23, 19.56], [-1.28, 6.1, 19.8], [-3.84, 3.89, 20.49], [-3.84, 7.94, 21.92], [-1.28, 2.05, 22.61], [-1.28, 5.27, 22.85], [1.28, 10.91, 24.34], [-3.84, 6.04, 24.58], [3.83, 8.22, 25.27], [-1.28, 4.05, 26.58], [1.25, 10.08, 27.39], [-3.87, 6.97, 27.57], [-1.23, 0.93, 29.41], [-1.27, 5.95, 29.0], [-3.68, 4.11, 29.7], [-8.0, 8.23, 42.56], [-5.08, 7.65, 42.57], [-6.19, 9.38, 42.78], [-6.91, 6.49, 42.58], [-6.91, 6.5, 40.58], [-6.18, 9.39, 40.57], [-5.08, 7.65, 40.62], [-8.01, 8.23, 40.56], [-8.0, 8.23, 38.54], [-5.08, 7.65, 38.56], [-6.18, 9.38, 38.54], [-6.91, 6.5, 38.55], [-6.92, 6.5, 36.53], [-6.2, 9.37, 36.47], [-5.06, 7.66, 36.51], [-8.02, 8.23, 36.52], [-7.99, 8.14, 34.37], [-5.15, 7.62, 34.46], [-6.2, 9.37, 34.44], [-6.92, 6.5, 34.59], [-6.59, 6.57, 31.68], [-6.19, 9.43, 32.51], [-5.05, 7.69, 32.25], [-7.99, 8.23, 32.34], [0.05, 3.61, 42.56], [-7.27, 11.12, 42.57], [1.86, 4.76, 42.78], [1.13, 1.87, 42.58], [1.14, 1.87, 40.58], [1.87, 4.76, 40.57], [-7.28, 11.12, 40.62], [0.04, 3.61, 40.56], [0.04, 3.61, 38.54], [-7.27, 11.12, 38.56], [1.87, 4.76, 38.54], [1.14, 1.87, 38.55], [1.13, 1.85, 36.49], [1.83, 4.74, 36.47], [-7.28, 11.12, 36.51], [0.05, 3.59, 36.51], [0.01, 3.65, 34.33], [-7.32, 11.08, 34.45], [1.79, 4.72, 34.45], [1.15, 1.82, 34.45], [-9.16, 9.81, 32.47], [1.87, 4.77, 32.51], [-7.16, 11.19, 32.24], [0.19, 3.42, 32.32], [3.7, 5.92, 42.56], [-3.62, 13.43, 42.57], [-4.72, 15.16, 42.78], [-5.45, 12.27, 42.58], [-5.44, 12.28, 40.58], [-4.71, 15.17, 40.57], [-3.62, 13.43, 40.62], [3.7, 5.92, 40.56], [3.7, 5.92, 38.54], [-3.62, 13.43, 38.56], [-4.72, 15.16, 38.54], [-5.45, 12.27, 38.55], [-5.43, 12.27, 36.5], [-4.69, 15.18, 36.46], [-3.64, 13.41, 36.5], [3.7, 5.91, 36.51], [3.7, 5.94, 34.52], [-3.58, 13.46, 34.4], [-4.69, 15.16, 34.39], [-5.45, 12.25, 34.51], [-5.53, 12.29, 32.54], [-4.78, 15.06, 32.35], [-3.82, 13.26, 32.24], [3.65, 5.92, 32.61], [-2.15, 7.08, 42.56], [0.77, 6.5, 42.57], [-0.33, 8.22, 42.78], [-1.06, 5.34, 42.58], [-1.06, 5.34, 40.58], [-0.32, 8.23, 40.57], [0.77, 6.49, 40.62], [-2.16, 7.07, 40.56], [-2.15, 7.08, 38.54], [0.77, 6.5, 38.56], [-0.33, 8.23, 38.54], [-1.06, 5.34, 38.55], [-1.07, 5.34, 36.51], [-0.34, 8.23, 36.47], [0.79, 6.51, 36.51], [-2.16, 7.08, 36.51], [-2.11, 7.06, 34.39], [0.68, 6.46, 34.43], [-0.34, 8.23, 34.45], [-1.06, 5.34, 34.56], [-0.92, 6.28, 31.32], [-0.18, 8.43, 32.5], [0.81, 6.57, 32.26], [-2.19, 7.21, 32.42], [1.51, 9.39, 42.56], [-0.69, 0.72, 42.57], [-1.8, 2.45, 42.78], [2.6, 7.65, 42.58], [2.6, 7.65, 40.58], [-1.79, 2.45, 40.57], [-0.69, 0.72, 40.62], [1.5, 9.38, 40.56], [1.51, 9.39, 38.54], [-0.69, 0.72, 38.56], [-1.79, 2.45, 38.54], [2.6, 7.65, 38.55], [2.58, 7.64, 36.5], [-1.75, 2.47, 36.46], [-0.69, 0.72, 36.49], [1.51, 9.39, 36.5], [1.55, 9.39, 34.49], [-0.67, 0.71, 34.42], [-1.72, 2.49, 34.4], [2.6, 7.66, 34.5], [2.6, 7.61, 32.48], [-1.75, 2.51, 32.43], [-0.75, 0.67, 32.18], [1.57, 9.37, 32.51], [-4.34, 10.54, 42.56], [-1.42, 9.96, 42.57], [-2.53, 11.69, 42.78], [-3.26, 8.81, 42.58], [-3.25, 8.81, 40.58], [-2.52, 11.7, 40.57], [-1.43, 9.96, 40.62], [-4.35, 10.54, 40.56], [-4.34, 10.54, 38.54], [-1.42, 9.96, 38.56], [-2.52, 11.69, 38.54], [-3.25, 8.81, 38.55], [-3.26, 8.8, 36.49], [-2.51, 11.7, 36.47], [-1.42, 9.97, 36.51], [-4.35, 10.53, 36.5], [-4.32, 10.55, 34.46], [-1.42, 9.98, 34.45], [-2.51, 11.71, 34.43], [-3.26, 8.82, 34.48], [-3.4, 8.75, 32.51], [-2.44, 11.76, 32.48], [-1.24, 10.11, 32.17], [-4.31, 10.48, 32.44], [-5.81, 4.77, 42.56], [-2.88, 4.19, 42.57], [-3.99, 5.91, 42.78], [0.4, 11.12, 42.58], [0.41, 11.12, 40.58], [-3.98, 5.92, 40.57], [-2.89, 4.18, 40.62], [-5.81, 4.76, 40.56], [-5.81, 4.76, 38.54], [-2.88, 4.18, 38.56], [-3.99, 5.92, 38.54], [0.41, 11.12, 38.55], [0.43, 11.14, 36.49], [-3.97, 5.93, 36.46], [-2.89, 4.18, 36.5], [-5.81, 4.77, 36.51], [-5.85, 4.85, 34.45], [-2.82, 4.23, 34.4], [-3.95, 5.95, 34.42], [0.42, 11.14, 34.51], [0.39, 11.17, 32.58], [-3.94, 5.92, 32.47], [-3.1, 4.06, 32.23], [-5.83, 4.86, 32.5]], "largest_force_eV_per_A": 0.076}, "notes_on_the_results": {"warnings": ["The joined cell has rearranged, moving an atom of Al in TiAlN₂ by 1.4 Å, and another search could end elsewhere.", "The crystals have begun to react or mix, and the values include that. These atoms have lost at least half of their shortest bonds to their own crystal, and are bonded to the other: 1 Al of TiAlN₂ (from N to Si)."]}, "run_times": ["structure search with the learned potential PET-MAD and D3 (258 atoms): 316 s on 16 vCPUs (Intel Xeon).", "r²SCAN+rVV10 potentials and edges of a bulk crystal in our DFT code (12 atoms): 6 s on 16 vCPUs (AMD EPYC).", "HSE06 band edges of a bulk crystal in our DFT code (12 atoms): 10 s on 16 vCPUs (AMD EPYC).", "r²SCAN+rVV10 relaxation of a slab in our DFT code, 3 runs (90 to 258 atoms): 74 to 1,003 s each on 16 vCPUs (AMD EPYC, Intel Xeon).", "r²SCAN+rVV10 single point of a slab in our DFT code (258 atoms): 475 s on 60 vCPUs (Intel Xeon).", "r²SCAN+rVV10 single point of a slab in our DFT code, 2 runs (90 to 168 atoms): 142 to 217 s each on 16 vCPUs (Intel Xeon)."]}